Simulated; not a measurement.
{"formula": "Y8NiIn3", "space_group": "P6_3mc", "property": "magnetic ground state among collinear orders", "method": {"name": "r²SCAN", "program": "dft", "known_error": "On metals of V to Ni other than oxides and halides in our tests, it told rightly whether a magnet has a net moment or is an antiferromagnet in 82 of 96, made strong magnets' net moments 14% too large on average, and gave moments to 13 of 22 that have no magnetic order. Its competing phases and elements may have used any of our builds. Put on one zero, their energies agreed within 0.13 meV per atom in nine of ten, but about one magnetic run in fifty ended in another state."}, "structure": {"cell": {"a": 10.442, "c": 6.996}, "sites": [["Y", "2a", 0, 0, 0], ["Y", "2b", "1/3", "2/3", 0.0954], ["Y", "6c", 0.1762, 0.8238, 0.7742], ["Y", "6c", 0.4658, 0.5342, 0.4825], ["Ni", "2b", "1/3", "2/3", 0.7117], ["In", "6c", 0.1636, 0.8364, 0.2389]], "relaxed_in": "r²SCAN", "starting_structure": "a guess, made by putting other elements into another crystal's structure, and relaxing or resizing it with learned potentials"}, "values": {"magnetic_order": "none", "kind_of_order_is_decided_in_this_method": true, "net_moment_μB_per_formula_unit": 0.0}, "ground_state": {"method": "r²SCAN", "program": "dft", "energy_above_hull_meV_per_atom": 0}, "notes_on_the_results": {"notes": ["No lower state came from starting with parallel or opposed spins."]}}